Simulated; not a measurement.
{"material": "amorphous Si₅₄Al₄₁La₅ oxide", "family": "silicate, aluminate and oxynitride glasses", "design": {"Al": 41, "Mg": 0, "Sr": 0, "La": 5, "Y": 0, "Sc": 0, "Ta": 0, "Ti": 0, "nitrogen": 0}, "nominal_atomic_percent": {"Si": 19.5, "Al": 14.8, "La": 1.8, "O": 63.9}, "method": "One small cell of this glass, which a learned potential quenched from the melt. r²SCAN in the DFT code relaxed the atoms without spin, in a cell whose volume the potential had set, and HSE06 was run on the result. A gap lies between a cell's highest filled and lowest empty levels at Γ, so tail and defect states count. The formation energy is from the elements' crystals and O₂ and N₂ molecules, with no correction. The quench is many orders of magnitude faster than any real melt's, and the glass has no hydrogen or pores, so a deposited film may be denser or lighter. This composition may crystallise or unmix when it is really melted.", "check_against_measurements": "None of these values has been checked against measurements.", "atoms_in_the_cell": {"Al": 12, "La": 2, "O": 51, "Si": 15}, "shows_crystalline_order": false, "formation_energy_ev_per_atom": -3.042, "r2scan_gap_ev": 4.613, "hse06_gap_ev": 5.78, "relaxation": {"converged": true, "steps": 9, "energy_change_ev": -0.075, "largest_force_left_ev_per_angstrom": 0.026}, "structure_from_the_learned_potential": {"cubic_cell_side_angstrom": 10.364, "positions_angstrom": {"Al": [[0.432, 1.86, 10.048], [5.642, 6.715, 4.524], [9.729, 2.509, 2.717], [6.286, 6.239, 2.064], [7.699, 1.39, 0.732], [4.757, 8.976, 2.243], [2.624, 3.204, 3.803], [0.785, 9.587, 9.356], [7.149, 3.891, 4.191], [9.162, 10.257, 4.734], [1.36, 4.186, 1.268], [2.806, 7.837, 4.223]], "La": [[1.542, 10.352, 2.687], [8.249, 4.382, 9.608]], "O": [[2.693, 5.184, 1.609], [4.048, 2.868, 2.795], [9.58, 8.901, 9.248], [5.989, 10.176, 8.713], [7.093, 2.086, 9.543], [2.361, 0.716, 6.864], [1.007, 0.251, 0.466], [8.055, 5.716, 7.947], [1.091, 3.138, 2.693], [8.064, 10.083, 0.762], [2.551, 9.401, 4.918], [6.17, 5.261, 3.548], [9.381, 2.217, 0.868], [4.768, 0.276, 2.889], [0.487, 2.55, 6.542], [4.743, 0.396, 5.642], [2.846, 6.449, 9.731], [3.065, 8.455, 2.595], [9.876, 8.714, 4.131], [6.063, 2.291, 4.378], [4.639, 7.944, 8.566], [10.249, 5.112, 0.866], [8.492, 3.511, 3.227], [6.303, 1.822, 7.062], [3.972, 6.768, 4.77], [9.271, 7.735, 1.102], [2.48, 3.4, 8.046], [7.6, 4.425, 5.759], [10.156, 0.052, 6.137], [6.473, 1.991, 1.806], [1.341, 6.885, 4.9], [4.395, 1.873, 9.057], [2.036, 8.656, 8.654], [7.808, 5.707, 1.368], [0.492, 0.84, 8.554], [0.853, 5.108, 6.891], [7.08, 8.042, 9.827], [4.162, 4.224, 9.979], [6.65, 6.886, 5.89], [2.539, 1.528, 4.418], [9.842, 0.922, 3.441], [9.842, 6.265, 3.189], [10.345, 3.409, 8.946], [7.482, 0.227, 5.161], [2.001, 2.803, 0.121], [5.082, 6.219, 0.879], [4.95, 9.164, 0.554], [2.873, 6.598, 7.087], [9.213, 6.627, 5.735], [5.899, 7.756, 2.993], [2.543, 4.463, 5.016]], "Si": [[7.858, 5.912, 6.354], [9.338, 6.224, 1.668], [5.272, 1.823, 2.855], [3.136, 0.426, 5.482], [0.922, 3.681, 7.62], [3.293, 3.024, 9.386], [8.48, 8.716, 0.02], [2.086, 5.703, 5.958], [3.077, 7.453, 8.469], [5.641, 8.799, 9.528], [10.064, 7.173, 4.516], [0.752, 1.004, 6.938], [3.706, 5.581, 0.421], [6.218, 1.1, 5.6], [5.912, 1.409, 8.6]]}}, "structure_relaxed_by_dft": {"cubic_cell_side_angstrom": 10.364, "positions_angstrom": {"Al": [[0.418, 1.866, 10.025], [5.593, 6.684, 4.564], [9.727, 2.5, 2.714], [6.281, 6.212, 2.104], [7.691, 1.393, 0.717], [4.746, 8.953, 2.251], [2.641, 3.21, 3.811], [0.802, 9.599, 9.332], [7.16, 3.877, 4.224], [9.174, 10.26, 4.721], [1.357, 4.204, 1.269], [2.786, 7.847, 4.21]], "La": [[1.612, 0.023, 2.65], [8.223, 4.403, 9.599]], "O": [[2.709, 5.18, 1.61], [4.057, 2.867, 2.787], [9.602, 8.9, 9.225], [5.994, 10.182, 8.751], [7.058, 2.116, 9.546], [2.368, 0.715, 6.868], [0.999, 0.266, 0.446], [8.054, 5.736, 7.97], [1.096, 3.142, 2.693], [8.083, 10.099, 0.732], [2.556, 9.418, 4.893], [6.167, 5.238, 3.591], [9.378, 2.233, 0.853], [4.724, 0.267, 2.883], [0.501, 2.569, 6.513], [4.748, 0.372, 5.644], [2.872, 6.459, 9.745], [3.041, 8.435, 2.577], [9.848, 8.704, 4.129], [6.051, 2.28, 4.381], [4.675, 7.933, 8.563], [10.254, 5.137, 0.875], [8.486, 3.478, 3.251], [6.283, 1.814, 7.07], [3.903, 6.732, 4.787], [9.284, 7.747, 1.096], [2.471, 3.419, 8.035], [7.62, 4.401, 5.793], [10.18, 0.067, 6.113], [6.466, 1.96, 1.81], [1.333, 6.896, 4.898], [4.367, 1.863, 9.051], [2.083, 8.678, 8.658], [7.81, 5.712, 1.389], [0.489, 0.858, 8.528], [0.882, 5.134, 6.866], [7.108, 8.049, 9.819], [4.167, 4.214, 9.97], [6.603, 6.84, 5.929], [2.547, 1.545, 4.438], [9.866, 0.907, 3.415], [9.82, 6.257, 3.203], [10.328, 3.436, 8.91], [7.486, 0.234, 5.16], [1.974, 2.834, 0.107], [5.109, 6.185, 0.881], [4.961, 9.128, 0.566], [2.894, 6.601, 7.107], [9.178, 6.62, 5.738], [5.848, 7.719, 3.03], [2.57, 4.467, 5.024]], "Si": [[7.836, 5.897, 6.374], [9.332, 6.24, 1.673], [5.264, 1.799, 2.856], [3.138, 0.431, 5.484], [0.916, 3.706, 7.59], [3.281, 3.029, 9.371], [8.503, 8.725, 10.364], [2.134, 5.735, 5.944], [3.112, 7.459, 8.483], [5.66, 8.785, 9.539], [10.043, 7.165, 4.533], [0.762, 1.021, 6.914], [3.728, 5.571, 0.419], [6.213, 1.094, 5.605], [5.893, 1.407, 8.609]]}}, "run_times": ["a learned potential's quench at 7 K/ps in LAMMPS, 4 melts to a run, 4 runs (399 atoms): 4,347 to 4,374 s each on 4 vCPUs (AMD EPYC).", "a learned potential's quench of 6 small cells in LAMMPS (80 atoms): 234 s on 4 vCPUs (AMD EPYC).", "r²SCAN relaxation, 6 runs (78 to 83 atoms): 23 to 53 s each on 16 vCPUs (AMD EPYC, Intel Xeon).", "r²SCAN single point, 6 runs (78 to 83 atoms): 5 to 18 s each on 16 vCPUs (AMD EPYC, Intel Xeon).", "HSE06 single point, 6 runs (78 to 83 atoms): 10 to 23 s each on 16 vCPUs (AMD EPYC, Intel Xeon)."]}